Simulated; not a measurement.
{"property": "nucleation of a metal on a surface: a small cluster", "metal": "Ti", "atoms": 3, "substrate": "Mo(110), with half a layer of O in threefold hollows (2×1)", "series": ["Ti clusters on Mo(110), with half a layer of O in threefold hollows (2×1), by the number of atoms", "Clusters of 3 atoms on Mo(110), with half a layer of O in threefold hollows (2×1), by the metal", "Clusters of 3 Ti atoms, by the substrate"], "slab": "The slab was cut from the bulk crystal, with 4 atomic layers. The lowest 2 are held at the bulk's places. Its cell has 72 atoms. The pattern of O is borrowed from W(110).", "method": "Plane-wave PAW DFT, with a dipole correction, a 3×3 k-mesh and 0.15 eV of Gaussian smearing, from which the energies are extrapolated to none. r²SCAN+rVV10 (cutoff 570 eV) chose the structures. RPBE (510 eV) and PBEsol (510 eV) relaxed those again wherever they give a value, with no wider search. All are on r²SCAN+rVV10's lattice. In the DFT code each final energy had a search for lower electronic states with collinear spins, which doesn't try every magnetic order. There is no spin–orbit, zero-point or thermal term, and no vibrations were calculated. The free atom is in each method's lowest state, which needn't be the real atom's.", "search": "The learned potentials PET-MAD-S v1.6.0 and PET-OMat-S v1.0.0 (with D3) and a third one relaxed 594 random, grown and altered starts, some of them as deep as the lone adatom, and any that split or came within 4.3 Å of its periodic image was dropped. r²SCAN+rVV10 at 450 eV on a 2×2 k-mesh shifted off Γ began to relax 11 of their low structures, and went on with 2, of which 2 had the full settings. A potential also chose some of the relaxations' steps, but every structure here ends on DFT's own forces (at most 0.06 eV/Å, or 0.08 in the other relaxed methods). The lone adatom was relaxed from a structure that another search had found.", "definitions": "On the learned potentials most of this metal's clusters break bonds of this surface, so flat and heaped ones aren't compared. The energies are of the lowest structure that was met by relaxing clusters onto the surface, and include any reaction, so the binding against free atoms is only a lower bound. A positive binding is a gain.", "known_errors": "This method missed our own marks against measurements. In r²SCAN+rVV10, dimers' binding on metals had a median error of 47% (0.09 eV; always guessing the measured median gives 34%), too strong in 6 of 14, with the right sign in 10 of 11 changes over 0.1 eV. Lone atoms' binding, nearly all on metals, had a median error of 26% (0.53 eV; always guessing the measured median gives 15%), too strong in 21 of 26, with the right sign in 48 of 62 changes over 0.1 eV. Whether the flat cluster of six is the lower gave the observed wetting in 50 of 59 pairs, and wrongly said 'wets' in 9 and 'does not wet' in 0, while guessing that metals alone are wetted gets 50. No nitride, silica or passivated face was among these. A search of twice the effort from another seed, on 5 random pairs of this sort, ended over 0.1 eV lower for 3 of 10 structures and as much higher for 1 (by at most 0.6 eV, or 4% of that one's binding against free atoms).", "doubts": ["Some of these results are doubtful; see the notes after them."], "energies_eV": {"binding per atom, against lone adatoms": {"r²SCAN+rVV10": 0.84, "RPBE": 0.84, "PBEsol": 0.76}, "energy per atom over the bulk metal": {"r²SCAN+rVV10": -1.12, "RPBE": -1.13, "PBEsol": -0.97}, "binding per atom, against free atoms": {"r²SCAN+rVV10": 6.0, "RPBE": 5.94, "PBEsol": 6.79}}, "agreement_on_the_sign": {"binding per atom, against lone adatoms": "all 3 methods agree"}, "structures_in_r²SCAN+rVV10": {"surface_cell_ang": [[10.89, 0.0], [-3.63, 10.27]], "lowest": {"shape": "planar", "distances_between_neighbours_ang": [2.91, 3.05], "each_atom's_nearest_in_the_slab_ang": ["O 1.81, O 1.97", "O 1.80, O 1.95", "O 1.84, O 1.84, O 1.87"], "heights_over_the_clean_slab's_highest_atom_but_H_ang": [0.94, 0.87, 1.25], "slab_bonds_parted": {"Mo–O": 7}, "largest_move_of_a_slab_atom_but_H_ang": 2.89, "bader_charge_e": 4.87, "atoms'_Hirshfeld_moments_muB": [0.0, 0.0, 0.0], "moment_of_the_cell_muB": 0.0, "work_function_eV": 4.69, "binding_within_the_cluster_lifted_off_and_frozen_eV": 2.2, "binding_of_that_frozen_cluster_to_the_slab_eV": 15.8, "distance_to_its_periodic_image_ang": 6.0, "atoms_from_its_middle_ang": ["Ti 0.95 -2.41 -0.08", "Ti 0.09 2.53 -0.15", "Ti -1.04 -0.12 0.23"], "nearest_slab_atoms_ang": ["O -0.56 1.42 1.10", "O -0.11 -1.48 1.06", "O -2.78 -0.33 -0.43", "O 0.03 4.37 -0.80", "O 2.63 -3.16 -0.79", "Mo 0.28 -1.38 -2.27", "Mo -0.52 1.15 -2.27", "Mo 1.18 -4.02 -2.23", "Mo 1.38 3.67 -2.29", "Mo -1.48 3.72 -2.21", "Mo -2.33 -1.51 -2.10", "Mo 3.01 -1.51 -2.14", "Mo 2.20 1.07 -2.19", "Mo -3.19 0.96 -2.08"]}}, "lone_adatom": {"binding_against_the_free_atom_eV": {"r²SCAN+rVV10": 5.16, "RPBE": 5.1, "PBEsol": 6.03}, "in_r²SCAN+rVV10": {"each_atom's_nearest_in_the_slab_ang": ["O 1.80, O 1.89"], "heights_over_the_clean_slab's_highest_atom_but_H_ang": [0.82], "slab_bonds_parted": {"Mo–O": 1}, "largest_move_of_a_slab_atom_but_H_ang": 1.29, "bader_charge_e": 1.43, "atoms'_Hirshfeld_moments_muB": [0.0], "moment_of_the_cell_muB": 0.0, "work_function_eV": 4.27}}, "free_atom's_unpaired_electrons": {"r²SCAN+rVV10": 4.0, "RPBE": 3.7, "PBEsol": 4.0}, "bulk_metal_cohesive_energy_eV": {"r²SCAN+rVV10": 4.88, "RPBE": 4.81, "PBEsol": 5.82}, "clean_slab_in_r²SCAN+rVV10": {"work_function_eV": 5.16}, "other_runs": "Those of the lone adatom, the clean slab and the other references are in this pair's record of two atoms, and each smaller cluster's in its own.", "notes_on_the_results": {"doubts": ["On the learned potentials, bonds of the slab parted under 97% of the clusters of four that were let down on it. Such structures are many, so a lower one may well have been missed, for the lone adatom too."]}, "run_times": ["relaxations with a learned potential, and not DFT, 2 runs (75 atoms): 8 to 21 s each on one shared H100.", "search for a cluster's structures on the learned potential PET-MAD-S v1.6.0 (75 atoms): 1,424 s on 8 vCPUs (AMD EPYC).", "search for a cluster's structures on the learned potential PET-OMat-S v1.0.0 (75 atoms): 1,272 s on 8 vCPUs (AMD EPYC).", "r²SCAN+rVV10 points of a first look at a cluster, in the DFT code, 5 runs (75 atoms): 14 to 19 s each on one H100.", "r²SCAN+rVV10 points of a first look at a cluster (first steps chosen on PET-MAD-S v1.6.0, corrected to them), in the DFT code, 4 runs (75 atoms): 22 to 27 s each on one H100.", "r²SCAN+rVV10 points of a first look at a cluster (first steps chosen on PET-OMat-S v1.0.0, corrected to them), in the DFT code, 2 runs (75 atoms): 24 to 29 s each on one H100.", "r²SCAN+rVV10 points that relax a cluster, with the search for lower states (first steps chosen on PET-MAD-S v1.6.0, corrected to them), in the DFT code, 2 runs (75 atoms): 58 to 59 s each on one H100.", "search for a cluster's structures at the lone adatom's depth, on the learned potential PET-MAD-S v1.6.0 (75 atoms): 168 s on 16 vCPUs (AMD EPYC).", "search for a cluster's structures at the lone adatom's depth, on the learned potential PET-OMat-S v1.0.0 (75 atoms): 174 s on 16 vCPUs (AMD EPYC).", "RPBE points that relax a cluster, with the search for lower states (first steps chosen on PET-MAD-S v1.6.0, corrected to them), in the DFT code (75 atoms): 36 s on one H100.", "PBEsol points that relax a cluster, with the search for lower states (first steps chosen on PET-MAD-S v1.6.0, corrected to them), in the DFT code (75 atoms): 32 s on one H100.", "r²SCAN+rVV10 single points of a cluster lifted off its slab, with the search for lower states, in the DFT code (3 atoms): 29 s on one H100."]}